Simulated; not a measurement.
{"material": "P6₃/mmc Zr(0001) on P-3m1 Li₂CeN₂(0001)", "family": "metals on semiconductors and insulators", "design": {"substrate": "Li2CeN2", "film": "Zr", "fit": 1}, "method": "One abrupt interface between two stoichiometric slabs in vacuum, at 0 K, with the film strained to the substrate. Indices are on the axes of each space group's standard setting. Each crystal was relaxed beforehand in r²SCAN+rVV10 in VASP. The learned potential PET-MAD ranked its faces and endings, and with D3 chose the arrangement, and but for magnetic metals and some other magnets set the film's thinning and inner displacements and each slab's far face, which DFT holds as they are. r²SCAN+rVV10 in our DFT code (PAW, 480 eV, dipole correction) relaxed up to 6 Å on each side of the interface, and the same atoms of each slab alone, for up to three pairs of endings. The values are those of the pair with the highest work of separation less the cost of its two cuts, which is the potential's less what the bare slabs gain in DFT. Band edges are those of the unstrained bulk crystals in HSE06, plus any spin–orbit shift from r²SCAN in VASP, lined up by the atoms' potentials in each slab's middle, and followed to the interface along any field there.", "check_against_measurements": {"summary": "The barriers were compared with published measurements on 249 pairs, whatever face was measured and with a pair's two barriers related by its measured gap, and were 0.45 eV off for electrons and 0.53 for holes (root mean square), with the largest misses on wide gaps. Their differences between two substrates under one metal beat predicting none, though for electrons only narrowly without the gaps of over 5 eV, but those between two metals on one substrate didn't: they were 0.44 eV off against 0.38, though 70% of those measured at 0.2 eV or more had the right sign. The works were compared with those of 62 pairs, mostly from liquid drops on ceramics or glass and then raised by 28% (the median by which the solid metals' calculated surface energies exceed their liquids' measured surface tensions), and were 0.76 J/m² too high on average, most of all on nitrides, SiC and diamond, and their differences were worse than predicting none (1.04 against 0.54 J/m²). The dipole is unchecked. Where two metals' barriers were calculated to differ by 0.65 eV or more, the measured difference was typically a third of that, so a ranking of metals is the calculation's, and may not hold in real contacts. The 25 electron barriers that were calculated at 0.6 eV or less, with 1.5 eV or more for holes, were 0.5 eV too low on average. About a fifth of the library was added after this comparison: most of its magnets, ordered alloys and semimetals, every crystal of over 24 atoms, and those with Pr, Nd or a noble gas. Eleven electron barriers with those metals, seven of them Cr's, were then 0.77 eV off, or 0.43 without Cr on BN, which was 2.2 eV too low. Three more were stopped unfinished.", "properties": {"electron barrier": {"bar": "missed, with an error in a change of substrate of 0.63 eV, against a bar of 0.40 and 1.31 for predicting no change", "least_change_taken_as_resolved": "0.65 eV"}, "hole barrier": {"bar": "missed, with an error in a change of substrate of 0.80 eV, against a bar of 0.40 and 1.71 for predicting no change", "least_change_taken_as_resolved": "0.8 eV"}}, "failed": {"a barrier's change between two metals on one substrate": "an error of 0.44 eV, against a bar of 0.40 and 0.38 for predicting no change", "work of separation": "an error in a change of 1.04 J/m², against a bar of 0.45 and 0.54 for predicting no change"}}, "known_limit": "Against measurements of liquid metals on crystals with a gap, this method's works of separation did worse than predicting no change. They are those of ideal, clean faces, and can be many times the measured ones, above all on diamond, SiC and nitrides.", "warnings": ["Nothing tests how far the two crystals would react in time, or whether this interface could be grown. Other faces, endings or oxygen contents can give very different values."], "substrate": {"formula": "Li2CeN2", "space_group": "P-3m1", "lattice_lengths_A": [3.569, 3.569, 5.428], "face": "(0001)", "cells_in_the_ending": 1, "outer_planes_before_relaxing": "Li, N at 0.9 Å, Ce at 2.1 Å", "on_the_relaxed_bare_face": "each element's outermost atom lies at a depth of 0.0 Å for Li, 0.9 Å for N and 2.1 Å for Ce", "hse06_gap_eV": 2.68, "r2scan_rvv10_gap_without_spin_orbit_coupling_eV": 1.44, "spin_orbit_coupling_included": true, "bare_ionisation_energy_eV": 3.28, "bare_electron_affinity_eV": 0.6}, "film": {"formula": "Zr", "space_group": "P6_3/mmc", "lattice_lengths_A": [3.236, 3.236, 5.14], "face": "(0001)", "cells_in_the_ending": 1, "outer_planes_before_relaxing": "Zr, Zr at 2.6 Å", "note": "The lattice lengths are the unstrained crystal's, and the bare levels the strained film's.", "bare_work_function_eV": 4.37}, "fit": "4 cells of Zr(0001) on 3 of Li₂CeN₂(0001), with [2-1-10] along [1-100], in 33.1 Å² and 95 atoms; the film is strained by −4.5% and −4.5% in the plane and +3.4% along its normal", "values": {"electron_barrier_eV": 0.89, "hole_barrier_eV": 1.79, "work_of_separation_J_per_m2": 1.35, "shortest_distance_across_A": 2.07, "interface_dipole_eV": 2.87}, "standard_errors": {}, "definitions": {"electron_barrier_eV": "The substrate's conduction edge less the Fermi level.", "hole_barrier_eV": "The Fermi level less the substrate's valence edge.", "work_of_separation_J_per_m2": "The energy to part the interface into two relaxed slabs, with the film still strained.", "shortest_distance_across_A": "The shortest distance between an atom of the substrate and one of the film.", "interface_dipole_eV": "How far joining raises the film's levels against the substrate's, from where a common vacuum level puts them."}, "search": ["the learned potential PET-MAD, with D3's dispersion, relaxed 32 placings, and has a work of separation of 1.61 J/m² for this one", "Li₂CeN₂ ends, before relaxing and in one cell of its face, in Li, N at 0.9 Å, Ce at 2.1 Å", "Zr ends, before relaxing and in one cell of its face, in Zr, Zr at 2.6 Å"], "other_endings": [], "bonding": "shortest distance across 2.07 Å (Zr–N, the film's atom first); contacts within 1.17 times their covalent radii and 0.7 Å of both atoms' shortest: Zr–N 3.0 per nm² at 2.07 Å, Zr–Li 18.1 per nm² at 2.76–3.44 Å", "structure": {"cell_A": [[0.0, 6.182, 0.0], [-5.354, -3.091, 0.0], [0.0, 0.0, 53.76]], "symbols": "Li N Ce N Li Li N Ce N Li Li N Ce N Li Li N Ce N Li Li N Ce N Li Li N Ce N Li Li N Ce N Li Li N Ce N Li Li N Ce N Li Li N Ce N Li Li N Ce N Li Li N Ce N Li Li N Ce N Li Li N Ce N Li Li N Ce N Li Zr Zr Zr Zr Zr Zr Zr Zr Zr Zr Zr Zr Zr Zr Zr Zr Zr Zr Zr Zr", "substrate_atoms": 75, "positions_from_the_learned_potential_A": [[-1.78, 1.03, 7.4], [-3.57, 2.06, 8.27], [-3.56, 0.0, 9.52], [-1.78, 1.03, 10.74], [-3.57, 2.06, 11.66], [-1.78, 1.03, 12.74], [-3.57, 2.06, 13.65], [-3.57, -0.0, 14.88], [-1.78, 1.03, 16.12], [-3.57, 2.06, 17.03], [-1.78, 1.03, 18.17], [-3.57, 2.06, 19.08], [-3.57, -0.0, 20.31], [-1.78, 1.03, 21.55], [-3.57, 2.06, 22.45], [-1.78, 1.03, 23.6], [-3.57, 2.06, 24.5], [-3.57, -0.0, 25.74], [-1.78, 1.03, 26.97], [-3.57, 2.06, 27.88], [-1.73, 1.06, 28.96], [-3.58, 2.09, 29.88], [-3.57, 0.02, 30.94], [-1.86, 1.0, 32.16], [-3.55, 1.68, 33.24], [-3.56, 4.12, 7.4], [-5.35, -1.03, 8.27], [-5.35, -3.09, 9.52], [-3.57, 4.12, 10.74], [-0.0, 2.06, 11.66], [-3.57, -2.06, 12.74], [-0.0, 2.06, 13.65], [0.0, 0.0, 14.88], [-3.57, -2.06, 16.12], [-0.0, 2.06, 17.03], [-3.57, -2.06, 18.17], [-0.0, 2.06, 19.08], [0.0, 0.0, 20.31], [-3.57, -2.06, 21.55], [-0.0, 2.06, 22.45], [-3.57, -2.06, 23.6], [-0.0, 2.06, 24.5], [0.0, 0.0, 25.74], [-3.57, -2.06, 26.97], [-0.0, 2.06, 27.88], [-3.57, 4.05, 28.96], [-0.01, 2.04, 29.89], [-0.0, -0.0, 31.19], [-3.58, 4.05, 32.89], [-5.28, -0.73, 33.31], [-5.35, 1.03, 7.4], [-1.78, 5.15, 8.27], [-1.78, 3.1, 9.52], [-5.35, 1.03, 10.74], [-1.78, 5.15, 11.66], [-0.0, 4.12, 12.74], [-1.78, 5.15, 13.65], [-1.78, 3.09, 14.88], [-0.0, 4.12, 16.12], [-1.78, 5.15, 17.03], [-0.0, 4.12, 18.17], [-1.78, 5.15, 19.08], [-1.78, 3.09, 20.31], [-0.0, 4.12, 21.55], [-1.78, 5.15, 22.45], [-0.0, 4.12, 23.6], [-1.78, 5.15, 24.5], [-1.78, 3.09, 25.74], [-0.0, 4.12, 26.97], [-1.78, 5.15, 27.88], [-0.06, 4.16, 28.96], [-1.77, 5.12, 29.89], [-1.78, 3.09, 31.18], [-5.29, 0.99, 32.17], [-1.9, -0.7, 33.33], [-0.99, 5.14, 46.36], [-1.85, 0.51, 43.87], [-0.95, 5.16, 41.2], [-1.83, 0.51, 38.64], [-0.88, 5.22, 36.07], [-0.99, 2.05, 46.36], [-1.85, 3.61, 43.87], [-0.95, 2.07, 41.2], [-1.87, 3.61, 38.45], [-1.07, 2.01, 36.03], [-3.67, 3.6, 46.36], [-4.52, -1.03, 43.87], [-3.63, 3.61, 41.2], [-4.54, -1.06, 38.46], [-3.6, 3.81, 34.95], [-3.67, 0.51, 46.36], [-4.52, 2.06, 43.87], [-3.63, 0.52, 41.2], [-4.49, 2.08, 38.52], [-3.57, 0.51, 36.09]], "relaxed_positions_A": [[-1.78, 1.03, 7.4], [-3.57, 2.06, 8.27], [-3.56, 0.0, 9.52], [-1.78, 1.03, 10.74], [-3.57, 2.06, 11.66], [-1.78, 1.03, 12.74], [-3.57, 2.06, 13.65], [-3.57, 0.0, 14.88], [-1.78, 1.03, 16.12], [-3.57, 2.06, 17.03], [-1.78, 1.03, 18.17], [-3.57, 2.06, 19.08], [-3.57, 0.0, 20.31], [-1.78, 1.03, 21.55], [-3.57, 2.06, 22.45], [-1.78, 1.03, 23.6], [-3.57, 2.06, 24.5], [-3.57, 0.0, 25.74], [-1.78, 1.03, 26.97], [-3.57, 2.06, 27.88], [-1.72, 1.07, 29.02], [-3.56, 2.1, 29.91], [-3.57, 0.03, 30.98], [-1.85, 1.01, 32.2], [-3.55, 1.65, 33.3], [-3.56, 4.12, 7.4], [-5.35, -1.03, 8.27], [-5.35, -3.09, 9.52], [-3.57, 4.12, 10.74], [-0.0, 2.06, 11.66], [-3.57, -2.06, 12.74], [0.0, 2.06, 13.65], [0.0, 0.0, 14.88], [-3.57, -2.06, 16.12], [0.0, 2.06, 17.03], [-3.57, -2.06, 18.17], [0.0, 2.06, 19.08], [0.0, 0.0, 20.31], [-3.57, -2.06, 21.55], [0.0, 2.06, 22.45], [-3.57, -2.06, 23.6], [0.0, 2.06, 24.5], [0.0, 0.0, 25.74], [-3.57, -2.06, 26.97], [0.0, 2.06, 27.88], [-3.57, 4.05, 29.0], [-0.02, 2.04, 29.92], [-0.0, 0.0, 31.24], [-3.58, 4.06, 32.94], [-5.26, -0.66, 33.39], [-5.35, 1.03, 7.4], [-1.78, 5.15, 8.27], [-1.78, 3.1, 9.52], [-5.35, 1.03, 10.74], [-1.78, 5.15, 11.66], [0.0, 4.12, 12.74], [-1.78, 5.15, 13.65], [-1.78, 3.09, 14.88], [0.0, 4.12, 16.12], [-1.78, 5.15, 17.03], [0.0, 4.12, 18.17], [-1.78, 5.15, 19.08], [-1.78, 3.09, 20.31], [0.0, 4.12, 21.55], [-1.78, 5.15, 22.45], [0.0, 4.12, 23.6], [-1.78, 5.15, 24.5], [-1.78, 3.09, 25.74], [0.0, 4.12, 26.97], [-1.78, 5.15, 27.88], [-0.06, 4.16, 29.02], [-1.77, 5.13, 29.92], [-1.78, 3.1, 31.23], [-5.28, 1.0, 32.18], [-1.88, -0.66, 33.42], [-1.02, 5.11, 46.46], [-1.87, 0.49, 43.98], [-0.97, 5.13, 41.31], [-1.86, 0.48, 38.73], [-0.9, 5.18, 36.15], [-1.02, 2.02, 46.46], [-1.87, 3.58, 43.98], [-0.97, 2.04, 41.31], [-1.9, 3.59, 38.46], [-1.07, 1.95, 36.08], [-3.7, 3.57, 46.46], [-4.55, -1.06, 43.98], [-3.65, 3.59, 41.31], [-4.55, -1.09, 38.48], [-3.6, 3.82, 35.0], [-3.7, 0.48, 46.46], [-4.55, 2.03, 43.98], [-3.65, 0.5, 41.31], [-4.5, 2.09, 38.54], [-3.6, 0.49, 36.17]], "largest_force_eV_per_A": 0.026}, "run_times": ["structure search with the learned potential PET-MAD and D3 (95 atoms): 149 s on 16 vCPUs (AMD EPYC).", "r²SCAN+rVV10 potentials and edges of a bulk crystal in our DFT code (5 atoms): 5 s on 16 vCPUs (Intel Xeon).", "HSE06 band edges of a bulk crystal in our DFT code (5 atoms): 19 s on 16 vCPUs (AMD EPYC).", "r²SCAN+rVV10 relaxation of a slab in our DFT code, 2 runs (75 to 95 atoms): 1,058 to 7,437 s each on 16 vCPUs (Intel Xeon).", "r²SCAN+rVV10 single point of a slab in our DFT code, 2 runs (75 to 95 atoms): 1,033 to 1,670 s each on 16 vCPUs (Intel Xeon).", "r²SCAN+rVV10 relaxation of a slab in our DFT code (20 atoms): 83 s on 16 vCPUs (Intel Xeon).", "r²SCAN+rVV10 single point of a slab in our DFT code (20 atoms): 30 s on 16 vCPUs (Intel Xeon)."]}